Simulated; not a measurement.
{"formula": "Na4SrGe2Se6", "space_group": "C2", "property": "effective masses", "method": {"name": "r²SCAN+rVV10 without spin–orbit coupling or phonons, as the bare bands' conductivity masses, averaged over each edge's carriers at 300 K", "program": "The DFT code and BoltzTraP2 26.3.1", "known_error": "We have no test on bands as narrow as its holes', whose masses depend strongly on the functional, and whose real carriers often hop as small polarons, while in our tests the electrons' masses of 12 semiconductors were 8% off HSE06's."}, "notes": ["A carrier's mass is the harmonic mean over directions.", "The distance to the next band is the least at one k-point, among the states within 0.1 eV of the edge.", "Coordinates of k are in the reciprocal axes of the conventional cell.", "The remaining notes are on the crystal's structure and ground state.", "The gap in r²SCAN+rVV10 is typically 20 to 30% too narrow, by our tests."], "structure": {"cell": {"a": 7.118, "b": 12.289, "c": 7.959, "beta": 107.31}, "sites": [["Na", "2a", 0, 0, 0], ["Na", "2a", 0, 0.3291, 0], ["Na", "2a", 0, 0.6544, 0], ["Na", "2b", 0, 0.1616, 0.5], ["Sr", "2b", 0, 0.4937, 0.5], ["Ge", "4c", 0.0517, 0.8276, 0.6594], ["Se", "4c", 0.2324, 0.8248, 0.2466], ["Se", "4c", 0.2377, 0.9878, 0.752], ["Se", "4c", 0.246, 0.6705, 0.7526]], "relaxed_in": "r²SCAN+rVV10", "starting_structure": "a guess, made by putting other elements into another crystal's structure, and relaxing or resizing it with learned potentials"}, "values": {"electron_mass_mₑ": 0.72, "electron_masses_by_direction_mₑ": {"at 2° from the normal to the bc plane": 0.58, "along b": 0.6, "at 2° from c": 1.3}, "electron_density_of_states_mass_mₑ": 1.2, "effective_density_of_conduction_states_at_300_K_per_cm3": 3.2e+19, "conduction_bottom_at": "near k = (0.63, 0, −0.04)", "distance_to_the_next_conduction_band_eV": 0.41, "hole_mass_mₑ": 3.5, "hole_masses_by_direction_mₑ": {"at 6° from c": 1.8, "along b": 5.6, "at 6° from the normal to the bc plane": 9.0}, "hole_density_of_states_mass_mₑ": 6.4, "effective_density_of_valence_states_at_300_K_per_cm3": 4.1e+20, "valence_top_at": "near k = (0, 0.85, 0.5)", "distance_to_the_next_valence_band_eV": 0.09}, "ground_state": {"method": "r²SCAN+rVV10", "program": "dft", "energy_above_hull_meV_per_atom": 0, "magnetic_order": "none"}, "run_times": {"this_property": ["r²SCAN+rVV10 single point with band energies, 5 runs (13 atoms, 30 k-points): from 27 s (bands at 53 k-points) to 87 s (bands at 320 k-points) on 16 vCPUs (Intel Xeon), summing to 5.6 min.", "r²SCAN+rVV10 single point with band energies (13 atoms, 30 k-points, bands at 1 k-point): 25 s on 4 vCPUs (Intel Xeon).", "BoltzTraP2, band interpolation and Boltzmann transport (13 atoms, 7 bands, 550 irreducible k-points): 6 s on 4 vCPUs (AMD EPYC).", "Together these used 91 vCPU-minutes."]}}